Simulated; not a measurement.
{"material": "amorphous Al₅₇Y₃₂Si₁₁ oxide", "family": "silicate, aluminate and oxynitride glasses", "design": {"Al": 57, "Mg": 0, "Sr": 0, "La": 0, "Y": 32, "Sc": 0, "Ta": 0, "Ti": 0, "nitrogen": 0}, "nominal_atomic_percent": {"Al": 22.31, "Y": 12.52, "Si": 4.3, "O": 60.86}, "method": "One small cell of this glass, which a learned potential quenched from the melt. r²SCAN in the DFT code relaxed the atoms without spin, in a cell whose volume the potential had set, and HSE06 was run on the result. A gap lies between a cell's highest filled and lowest empty levels at Γ, so tail and defect states count. The formation energy is from the elements' crystals and O₂ and N₂ molecules, with no correction. The quench is many orders of magnitude faster than any real melt's, and the glass has no hydrogen or pores, so a deposited film may be denser or lighter. This composition may crystallise or unmix when it is really melted.", "check_against_measurements": "None of these values has been checked against measurements.", "atoms_in_the_cell": {"Al": 18, "O": 48, "Si": 3, "Y": 10}, "shows_crystalline_order": false, "formation_energy_ev_per_atom": -3.344, "r2scan_gap_ev": 4.365, "hse06_gap_ev": 5.385, "relaxation": {"converged": true, "steps": 6, "energy_change_ev": -0.068, "largest_force_left_ev_per_angstrom": 0.049}, "structure_from_the_learned_potential": {"cubic_cell_side_angstrom": 10.007, "positions_angstrom": {"Al": [[5.918, 2.6, 3.18], [4.435, 8.784, 9.353], [9.339, 9.933, 9.807], [8.469, 1.04, 3.643], [7.984, 5.96, 3.113], [0.585, 4.548, 1.13], [1.221, 9.519, 2.188], [8.503, 2.754, 1.131], [8.466, 8.772, 2.31], [4.004, 0.206, 3.6], [5.109, 7.394, 2.336], [1.93, 0.754, 5.571], [2.447, 6.99, 1.057], [7.462, 1.508, 6.073], [4.124, 4.501, 5.206], [7.106, 3.874, 8.099], [5.696, 3.986, 0.275], [3.471, 4.464, 2.569]], "O": [[6.317, 8.644, 8.687], [8.586, 0.39, 5.332], [7.027, 2.131, 4.454], [4.41, 8.457, 3.608], [9.154, 2.432, 2.796], [4.182, 3.598, 1.16], [4.974, 1.238, 2.575], [4.808, 3.831, 3.718], [9.759, 0.001, 8.137], [8.091, 2.725, 7.186], [4.252, 0.545, 9.653], [1.669, 7.838, 2.378], [5.007, 5.572, 9.582], [7.455, 4.542, 9.735], [0.463, 6.105, 5.126], [8.553, 7.549, 3.501], [2.334, 6.585, 6.934], [2.49, 2.86, 8.925], [0.955, 0.121, 0.551], [1.447, 8.998, 5.446], [7.312, 0.019, 2.66], [6.825, 5.447, 7.288], [3.932, 3.727, 6.714], [1.812, 3.728, 2.196], [4.885, 6.085, 5.458], [4.258, 8.81, 7.445], [6.598, 6.422, 2.085], [9.757, 9.76, 3.075], [0.741, 4.564, 7.384], [2.907, 7.941, 9.652], [2.684, 4.948, 4.263], [9.906, 3.28, 0.157], [6.685, 7.856, 6.164], [2.503, 0.525, 2.718], [0.895, 2.182, 5.422], [5.296, 8.385, 0.899], [8.222, 1.225, 0.223], [6.166, 0.495, 6.763], [1.611, 5.675, 0.278], [7.4, 5.572, 4.732], [6.721, 2.98, 1.602], [3.645, 0.884, 5.169], [9.881, 7.264, 7.353], [2.129, 0.803, 7.341], [8.546, 8.486, 0.579], [9.344, 5.074, 2.344], [3.724, 6.244, 2.153], [5.723, 2.921, 8.793]], "Si": [[0.768, 6.03, 6.744], [5.871, 8.939, 7.136], [6.462, 6.186, 5.886]], "Y": [[3.115, 4.915, 8.506], [2.667, 7.219, 4.553], [4.148, 1.691, 7.547], [2.743, 1.88, 0.841], [6.908, 6.738, 9.791], [9.26, 8.342, 5.415], [6.209, 0.58, 0.824], [0.465, 2.368, 7.875], [1.627, 8.742, 7.891], [0.566, 3.881, 4.113]]}}, "structure_relaxed_by_dft": {"cubic_cell_side_angstrom": 10.007, "positions_angstrom": {"Al": [[5.908, 2.59, 3.168], [4.427, 8.773, 9.362], [9.368, 9.943, 9.833], [8.46, 1.044, 3.658], [7.984, 5.964, 3.119], [0.586, 4.558, 1.131], [1.216, 9.541, 2.234], [8.53, 2.745, 1.151], [8.463, 8.789, 2.318], [4.025, 0.215, 3.605], [5.11, 7.392, 2.343], [1.972, 0.76, 5.517], [2.436, 7.001, 1.069], [7.451, 1.497, 6.08], [4.107, 4.472, 5.205], [7.096, 3.866, 8.1], [5.703, 3.992, 0.277], [3.469, 4.467, 2.568]], "O": [[6.297, 8.622, 8.683], [8.591, 0.397, 5.348], [7.0, 2.113, 4.458], [4.411, 8.467, 3.6], [9.171, 2.429, 2.819], [4.169, 3.621, 1.142], [4.942, 1.249, 2.524], [4.793, 3.815, 3.711], [9.802, 0.003, 8.167], [8.08, 2.718, 7.183], [4.245, 0.538, 9.649], [1.661, 7.852, 2.394], [5.01, 5.589, 9.588], [7.448, 4.563, 9.721], [0.469, 6.123, 5.096], [8.538, 7.555, 3.498], [2.334, 6.564, 6.921], [2.49, 2.841, 8.926], [0.968, 0.158, 0.602], [1.48, 8.998, 5.426], [7.301, 0.032, 2.663], [6.767, 5.422, 7.269], [3.951, 3.725, 6.727], [1.807, 3.736, 2.208], [4.869, 6.067, 5.408], [4.239, 8.831, 7.447], [6.587, 6.402, 2.091], [9.74, 9.758, 3.107], [0.729, 4.547, 7.316], [2.89, 7.955, 9.662], [2.674, 4.932, 4.269], [9.91, 3.287, 0.17], [6.645, 7.845, 6.152], [2.477, 0.544, 2.812], [0.926, 2.177, 5.393], [5.308, 8.377, 0.904], [8.242, 1.229, 0.235], [6.167, 0.483, 6.79], [1.621, 5.677, 0.28], [7.399, 5.57, 4.734], [6.733, 2.974, 1.604], [3.703, 0.903, 5.181], [9.901, 7.268, 7.314], [2.124, 0.813, 7.3], [8.557, 8.501, 0.594], [9.334, 5.081, 2.342], [3.708, 6.257, 2.18], [5.715, 2.925, 8.807]], "Si": [[0.775, 6.025, 6.709], [5.851, 8.929, 7.139], [6.432, 6.174, 5.876]], "Y": [[3.121, 4.909, 8.518], [2.676, 7.193, 4.525], [4.142, 1.682, 7.56], [2.761, 1.87, 0.873], [6.902, 6.732, 9.803], [9.298, 8.347, 5.383], [6.233, 0.58, 0.804], [0.49, 2.351, 7.829], [1.645, 8.747, 7.863], [0.562, 3.879, 4.12]]}}, "run_times": ["a learned potential's quench at 7 K/ps in LAMMPS, 4 melts to a run, 4 runs (399 to 401 atoms): 3,506 to 5,188 s each on 4 vCPUs (AMD EPYC).", "a learned potential's quench of 6 small cells in LAMMPS (79 atoms): 324 s on 4 vCPUs (AMD EPYC).", "r²SCAN relaxation, 6 runs (79 to 82 atoms): 20 to 40 s each on 16 vCPUs (AMD EPYC, Intel Xeon).", "r²SCAN single point, 6 runs (79 to 82 atoms): 8 to 11 s each on 16 vCPUs (AMD EPYC, Intel Xeon).", "HSE06 single point, 6 runs (79 to 82 atoms): 14 to 20 s each on 16 vCPUs (AMD EPYC)."]}